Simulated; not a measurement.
{"formula": "FrCuF3", "space_group": "I4/mcm", "property": "refractive index and optical absorption", "method": {"name": "r²SCAN by independent particles, moved to HSE06's gap, without excitons, local fields, phonons or spin–orbit coupling", "program": "dft", "known_error": "We have no test on magnets, and in our tests on 54 other crystals with direct gaps over 1.2 eV, it missed the refractive index measured below the gap by 3% on average."}, "notes": ["The onsets share the error of HSE06's gap. In our tests on 44 magnetic insulators of 3d metals, HSE06 missed the measured gap, mostly an edge of absorption, by 0.7 eV on average, and was usually too wide.", "The remaining notes are on the crystal's structure and ground state.", "Nearly all the compounds of Fr from which the hull is built are copies of like elements' compounds, so a missing competing phase is likelier than usual.", "r²SCAN can choose the wrong magnetic order, or give one to a crystal that really has none."], "caution": "Some of these results are doubtful; see the notes after them.", "values": {"refractive_index_at_long_wavelengths": 1.62, "electronic_permittivity": 2.62, "refractive_index_at_589_nm": 1.64, "refractive_index_at_589_nm_by_polarisation": {"across c": 1.59, "along c": 1.73}, "birefringence_at_long_wavelengths": 0.123, "birefringence_at_589_nm": 0.145, "abbe_number": 40, "onset_of_direct_absorption_at_1_per_μm_eV": 5.09, "onset_above_band_gap_eV": 0.13, "onset_of_direct_absorption_at_10_per_μm_eV": 5.22, "direct_absorption_at_589_nm_per_μm": 0, "efficiency_of_an_ideal_solar_cell_0.5_μm_thick_by_direct_absorption_percent": 0.0}, "structure": {"cell": {"a": 6.67, "c": 7.887}, "sites": [["Fr", "4a", 0, 0, 0.25], ["Cu", "4d", 0, 0.5, 0], ["F", "4b", 0, 0.5, 0.25], ["F", "8h", 0.1952, 0.6952, 0]], "relaxed_in": "r²SCAN", "starting_structure": "a guess, made by putting other elements into another crystal's structure, with its cell estimated from like compounds, by learned potentials and a fit to DFT's volumes"}, "ground_state": {"method": "r²SCAN", "program": "dft", "energy_above_hull_meV_per_atom": 9, "magnetic_order": "antiferromagnetic"}, "notes_on_the_results": {"notes": ["Every transition is moved up by 2.92 eV, which makes the least direct gap 4.96 eV, as in HSE06. That is also its band gap.", "The transition across r²SCAN's least direct gap is forbidden or nearly so: its Kane energy 2|p|²/m is under 0.01 eV. The first transition at that point whose mean Kane energy is 1 eV or more lies 0.30 eV higher.", "The polarisations' onsets lie close together: their spread, from where one reaches 1 per μm to where all do, is 0.03 eV.", "Up to 12 eV, the mean ε₂, smoothed by 0.1 eV, has 5 peaks, of which the lowest in energy and the most prominent are 4.9 at 5.3 eV, 0.43 at 6.3 eV, 0.64 at 7.8 eV and 1.2 at 8.4 eV.", "The shift exceeds the gap that it corrects, so the strength of the absorption near the edge is uncertain. Where that absorption is strong, the index is uncertain too, even at long wavelengths. In a magnet one shift for all transitions is crude, and those within an ion's own shell, which colour many such crystals, are missing.", "The remaining notes are on the crystal's structure and ground state.", "Without a U, the gap in r²SCAN of a compound with moments on an open d shell can be several times too narrow."]}, "run_times": {"this_property": ["HSE06 single point with band energies (20 atoms, 3×3×3 k-mesh, bands at 2 k-points, spin-polarised): 70 s on 32 vCPUs (Intel Xeon).", "r²SCAN single point with independent-particle optics, 2 runs (20 atoms, 108 k-points, spin-polarised): 18 s (1 k-point for the optics, 31 empty bands) and 2.9 min (70 empty bands, k·p interpolation between the k-points) on 16 vCPUs (AMD EPYC).", "Together these used 89 vCPU-minutes."]}}